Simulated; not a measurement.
{"material": "P6₃/mmc NiAs(10-11) on Cmc2₁ ZrGeTe₄(010)", "family": "metals on semiconductors and insulators", "design": {"substrate": "ZrGeTe4", "film": "NiAs", "fit": 1}, "method": "One abrupt interface between two stoichiometric slabs in vacuum, at 0 K, with the film strained to the substrate. Indices are on the axes of each space group's standard setting. Each crystal was relaxed beforehand in r²SCAN+rVV10 in VASP. The learned potential PET-MAD ranked its faces and endings, and with D3 chose the arrangement, and but for magnetic metals and some other magnets set the film's thinning and inner displacements and each slab's far face, which DFT holds as they are. r²SCAN+rVV10 in our DFT code (PAW, 480 eV, dipole correction) relaxed up to 6 Å on each side of the interface, and the same atoms of each slab alone, for up to three pairs of endings. The values are those of the pair with the highest work of separation less the cost of its two cuts, which is the potential's with the bare slabs' gain in DFT taken off. Band edges are those of the unstrained bulk crystals in HSE06, plus any spin–orbit shift, lined up by the atoms' potentials in each slab's middle, and followed to the interface along any field there. The spin–orbit shifts of ZrGeTe₄ are HSE06's own, on that build. They're how far the whole zone's edges move, against the mean potential, when the coupling is turned on.", "check_against_measurements": {"summary": "The barriers were compared with published measurements on 249 pairs, whatever face was measured and with a pair's two barriers related by its measured gap, and were 0.45 eV off for electrons and 0.53 for holes (root mean square), with the largest misses on wide gaps. Their differences between two substrates under one metal beat predicting none, though for electrons only narrowly without the gaps of over 5 eV, but those between two metals on one substrate didn't: they were 0.44 eV off against 0.38, though 70% of those measured at 0.2 eV or more had the right sign. The works were compared with those of 62 pairs, mostly from liquid drops on ceramics or glass and then raised by 28% (the median by which the solid metals' calculated surface energies exceed their liquids' measured surface tensions), and were 0.76 J/m² too high on average, most of all on nitrides, SiC and diamond, and their differences were worse than predicting none (1.04 against 0.54 J/m²). The dipole is unchecked. Where two metals' barriers were calculated to differ by 0.65 eV or more, the measured difference was typically a third of that, so a ranking of metals is the calculation's, and may not hold in real contacts. The 25 electron barriers that were calculated at 0.6 eV or less, with 1.5 eV or more for holes, were 0.5 eV too low on average. About a fifth of the library was added after this comparison: most of its magnets, ordered alloys and semimetals, every crystal of over 24 atoms, and those with Pr, Nd or a noble gas. Eleven electron barriers with those metals, seven of them Cr's, were then 0.77 eV off, or 0.43 without Cr on BN, which was 2.2 eV too low. Three more were stopped unfinished.", "properties": {"electron barrier": {"bar": "missed, with an error in a change of substrate of 0.63 eV, against a bar of 0.40 and 1.31 for predicting no change", "least_change_taken_as_resolved": "0.65 eV"}, "hole barrier": {"bar": "missed, with an error in a change of substrate of 0.80 eV, against a bar of 0.40 and 1.71 for predicting no change", "least_change_taken_as_resolved": "0.8 eV"}}, "failed": {"a barrier's change between two metals on one substrate": "an error of 0.44 eV, against a bar of 0.40 and 0.38 for predicting no change", "work of separation": "an error in a change of 1.04 J/m², against a bar of 0.45 and 0.54 for predicting no change"}}, "known_limit": "Against measurements of liquid metals on crystals with a gap, this method's works of separation did worse than predicting no change. They are those of ideal, clean faces, and can be many times the measured ones, above all on diamond, SiC and nitrides. Our DFT code often warns that a k-mesh, which is shifted off Γ, lacks the crystal's symmetry. For 107 bulk crystals with that warning, the HSE06 gaps were within 0.1 eV of VASP's. Its effect on the slabs is untested.", "warnings": ["Nothing tests how far the two crystals would react in time, or whether this interface could be grown. Other faces, endings or oxygen contents can give very different values."], "caution": "Some of these results are doubtful; see the notes after them.", "substrate": {"formula": "ZrGeTe4", "space_group": "Cmc2_1", "lattice_lengths_A": [3.995, 16.255, 11.091], "face": "(010)", "cells_in_the_ending": 1, "outer_planes_before_relaxing": "Te, Te at 1.3 Å, Te at 1.7 Å, Zr at 2.2 Å", "on_the_relaxed_bare_face": "each element's outermost atom lies at a depth of 0.0 Å for Te, 2.2 Å for Zr and 3.4 Å for Ge", "hse06_gap_eV": 0.61, "r2scan_rvv10_gap_without_spin_orbit_coupling_eV": 0.45, "spin_orbit_coupling_included": true, "bare_ionisation_energy_eV": 4.73, "bare_electron_affinity_eV": 4.12}, "film": {"formula": "NiAs", "space_group": "P6_3/mmc", "lattice_lengths_A": [3.593, 3.593, 4.999], "face": "(10-11)", "cells_in_the_ending": 1, "outer_planes_before_relaxing": "Ni, NiAs at 1.2 Å, As at 1.5 Å, Ni at 2.6 Å", "on_the_relaxed_bare_face": "each element's outermost atom lies at a depth of 0.0 Å for As and 0.5 Å for Ni", "note": "The lattice lengths are the unstrained crystal's, and the bare levels the strained film's.", "bare_work_function_eV": null}, "fit": "6 cells of NiAs(10-11) on 3 of ZrGeTe₄(010), with [1-210] along [001], in 132.9 Å² and 228 atoms; the film is strained by +2.9% and +1.8% in the plane and −1.9% along its normal", "values": {"electron_barrier_eV": 0.55, "hole_barrier_eV": 0.06, "work_of_separation_J_per_m2": null, "shortest_distance_across_A": 2.45, "interface_dipole_eV": null}, "standard_errors": {"electron_barrier_eV": 0.2, "hole_barrier_eV": 0.2, "interface_dipole_eV": null}, "definitions": {"electron_barrier_eV": "The substrate's conduction edge less the Fermi level.", "hole_barrier_eV": "The Fermi level less the substrate's valence edge.", "work_of_separation_J_per_m2": "The energy to part the interface into two relaxed slabs, with the film still strained.", "shortest_distance_across_A": "The shortest distance between an atom of the substrate and one of the film.", "interface_dipole_eV": "How far joining raises the film's levels against the substrate's, from where a common vacuum level puts them.", "standard_errors": "Rough allowances for tied endings, a field in a slab, charge in r²SCAN's bands or a semimetal's gap on the k-mesh. They aren't statistical, and leave out the method's own error."}, "search": ["ZrGeTe₄ ends, before relaxing and in one cell of its face, in Te, Te at 1.3 Å, Te at 1.7 Å, Zr at 2.2 Å", "NiAs ends, before relaxing and in one cell of its face, in Ni, NiAs at 1.2 Å, As at 1.5 Å, Ni at 2.6 Å"], "other_endings": null, "bonding": "shortest distance across 2.45 Å (Ni–Te, the film's atom first); contacts within 1.17 times their covalent radii and 0.7 Å of both atoms' shortest: Ni–Te 6.0 per nm² at 2.45–2.94 Å, As–Te 0.8 per nm² at 2.71 Å", "structure": {"cell_A": [[0.0, 11.091, 0.0], [-11.985, 0.0, 0.0], [0.0, 0.0, 50.4]], "symbols": "Te Te Te Zr Te Ge Ge Te Zr Te Te Te Te Te Te Zr Te Ge Ge Te Zr Te Te Te Te Te Te Zr Te Ge Ge Te Zr Te Te Te Te Te Te Zr Te Ge Ge Te Zr Te Te Te Te Te Te Zr Te Ge Ge Te Zr Te Te Te Te Te Te Zr Te Ge Ge Te Zr Te Te Te Te Te Te Zr Te Ge Ge Te Zr Te Te Te Te Te Te Zr Te Ge Ge Te Zr Te Te Te Te Te Te Zr Te Ge Ge Te Zr Te Te Te As Ni As Ni As Ni As Ni As Ni As Ni As Ni As Ni As Ni As Ni As Ni As Ni As Ni As Ni As Ni As Ni As Ni As Ni As Ni As Ni As Ni As Ni As Ni As Ni As Ni As Ni As Ni As Ni As Ni As Ni As Ni As Ni As Ni As Ni As Ni As Ni As Ni As Ni As Ni As Ni As Ni As Ni As Ni As Ni As Ni As Ni As Ni As Ni As Ni As Ni As Ni As Ni As Ni As Ni As Ni As Ni As Ni As Ni As Ni As Ni", "substrate_atoms": 108, "positions_from_the_learned_potential_A": [[-3.99, 10.73, 6.95], [-3.99, 2.08, 8.19], [-6.0, 8.04, 8.55], [-5.99, 0.02, 9.07], [-5.99, 4.7, 10.19], [-4.0, 7.69, 10.31], [-5.99, 2.13, 10.99], [-3.99, 10.26, 11.11], [-4.0, 5.55, 12.22], [-4.0, 2.52, 12.74], [-5.99, 7.61, 13.07], [-5.99, 5.22, 14.4], [-5.99, 10.76, 15.0], [-5.99, 2.07, 16.33], [-7.99, 8.07, 16.66], [-4.0, 0.01, 17.18], [-7.99, 4.7, 18.31], [-5.99, 7.66, 18.41], [-7.99, 2.12, 19.11], [-5.99, 10.24, 19.21], [-5.99, 5.55, 20.35], [-5.99, 2.52, 20.87], [-4.0, 7.61, 21.2], [-4.0, 5.22, 22.53], [-4.0, 10.76, 23.12], [-4.0, 2.07, 24.46], [-5.99, 8.07, 24.79], [-5.99, 11.09, 25.26], [-6.05, 4.73, 26.37], [-3.99, 7.73, 26.5], [-5.97, 2.16, 27.11], [-3.99, 10.27, 27.31], [-4.01, 5.59, 28.31], [-4.0, 2.48, 28.92], [-5.99, 7.74, 29.21], [-5.91, 4.89, 30.38], [-11.98, 10.73, 6.95], [-11.98, 2.08, 8.19], [-2.0, 8.04, 8.55], [-2.0, 0.02, 9.07], [-2.0, 4.7, 10.19], [-0.0, 7.69, 10.31], [-2.0, 2.13, 10.99], [-11.98, 10.26, 11.11], [-0.0, 5.55, 12.22], [-0.0, 2.52, 12.74], [-2.0, 7.61, 13.07], [-2.0, 5.22, 14.4], [-2.0, 10.76, 15.0], [-2.0, 2.07, 16.33], [-4.0, 8.07, 16.66], [-0.0, 0.01, 17.18], [-4.0, 4.7, 18.31], [-2.0, 7.66, 18.41], [-4.0, 2.12, 19.11], [-2.0, 10.24, 19.21], [-2.0, 5.55, 20.35], [-2.0, 2.52, 20.87], [-0.0, 7.61, 21.2], [-0.0, 5.22, 22.53], [-0.0, 10.76, 23.12], [-0.0, 2.07, 24.46], [-2.0, 8.07, 24.79], [-1.99, 11.09, 25.27], [-1.89, 4.67, 26.45], [-11.93, 7.67, 26.59], [-2.01, 2.09, 27.2], [-0.02, 10.24, 27.33], [-11.87, 5.54, 28.55], [-0.07, 2.36, 29.08], [-1.96, 7.66, 29.24], [-2.07, 5.17, 30.47], [-7.98, 10.73, 6.95], [-7.99, 2.08, 8.19], [-9.99, 8.04, 8.55], [-9.99, 0.02, 9.07], [-9.99, 4.7, 10.19], [-7.99, 7.69, 10.31], [-9.99, 2.13, 10.99], [-7.99, 10.26, 11.11], [-7.99, 5.55, 12.22], [-7.99, 2.52, 12.74], [-9.99, 7.61, 13.07], [-9.99, 5.22, 14.4], [-9.99, 10.76, 15.0], [-9.99, 2.07, 16.33], [-11.99, 8.07, 16.66], [-7.99, 0.01, 17.18], [-11.99, 4.7, 18.31], [-9.99, 7.66, 18.41], [-11.99, 2.12, 19.11], [-9.99, 10.24, 19.21], [-9.99, 5.55, 20.35], [-9.99, 2.52, 20.87], [-7.99, 7.61, 21.2], [-7.99, 5.22, 22.53], [-7.99, 10.76, 23.12], [-7.99, 2.07, 24.46], [-9.99, 8.07, 24.79], [-10.0, 11.08, 25.29], [-9.99, 4.63, 26.48], [-8.03, 7.73, 26.59], [-9.99, 2.05, 27.24], [-7.99, 10.28, 27.31], [-8.03, 5.61, 28.51], [-7.95, 2.4, 28.93], [-10.01, 7.66, 29.2], [-9.84, 4.41, 30.53], [-6.3, 3.45, 43.45], [-1.79, 3.45, 43.04], [-3.23, 5.3, 43.09], [-5.5, 5.3, 42.01], [-1.67, 3.46, 40.79], [-3.31, 5.31, 40.68], [-4.99, 3.46, 40.56], [-1.17, 5.31, 39.32], [-3.36, 5.31, 38.29], [-4.99, 3.46, 38.1], [-0.62, 3.46, 37.9], [-2.84, 3.48, 36.83], [-5.13, 3.45, 35.73], [-0.7, 3.37, 35.51], [-2.33, 5.28, 35.33], [-4.52, 5.18, 34.2], [-0.64, 3.38, 33.13], [-2.3, 5.37, 32.99], [-3.61, 3.37, 32.68], [-11.92, 5.29, 31.88], [-0.31, 5.3, 43.45], [-7.78, 5.3, 43.04], [-9.22, 7.14, 43.09], [-11.49, 7.15, 42.01], [-7.66, 5.31, 40.79], [-9.31, 7.16, 40.68], [-10.98, 5.3, 40.56], [-7.16, 7.16, 39.32], [-9.35, 7.16, 38.29], [-10.98, 5.31, 38.1], [-6.61, 5.31, 37.9], [-8.85, 5.28, 36.82], [-11.08, 5.3, 35.74], [-6.67, 5.45, 35.59], [-8.41, 7.2, 35.46], [-10.51, 7.44, 34.23], [-6.79, 5.38, 33.27], [-8.31, 7.16, 33.16], [-9.93, 5.42, 33.04], [-6.09, 7.03, 31.69], [-6.3, 10.85, 43.45], [-1.79, 10.84, 43.04], [-3.23, 1.6, 43.09], [-5.5, 1.61, 42.01], [-1.67, 10.85, 40.79], [-3.31, 1.61, 40.68], [-4.99, 10.85, 40.56], [-1.17, 1.61, 39.32], [-3.36, 1.61, 38.29], [-4.99, 10.85, 38.1], [-0.62, 10.85, 37.9], [-2.81, 10.81, 36.83], [-4.99, 10.86, 35.72], [-0.71, 10.95, 35.43], [-2.42, 1.61, 35.4], [-4.49, 1.75, 34.21], [-0.69, 10.85, 32.94], [-2.25, 1.52, 33.09], [-3.78, 10.82, 32.62], [-0.08, 1.64, 31.72], [-0.31, 1.6, 43.45], [-7.78, 1.6, 43.04], [-9.22, 3.45, 43.09], [-11.49, 3.46, 42.01], [-7.66, 1.61, 40.79], [-9.31, 3.46, 40.68], [-10.98, 1.61, 40.56], [-7.16, 3.46, 39.32], [-9.35, 3.46, 38.29], [-10.98, 1.61, 38.1], [-6.61, 1.61, 37.9], [-8.82, 1.61, 36.83], [-10.99, 1.57, 35.67], [-6.71, 1.55, 35.44], [-8.23, 3.45, 35.35], [-10.45, 3.45, 34.33], [-6.9, 1.63, 32.85], [-8.35, 3.5, 33.03], [-9.97, 1.6, 32.72], [-5.82, 3.5, 32.41], [-6.3, 7.15, 43.45], [-1.79, 7.14, 43.04], [-3.23, 8.99, 43.09], [-5.5, 9.0, 42.01], [-1.67, 7.16, 40.79], [-3.31, 9.01, 40.68], [-4.99, 7.15, 40.56], [-1.17, 9.01, 39.32], [-3.36, 9.0, 38.29], [-4.99, 7.16, 38.1], [-0.62, 7.16, 37.9], [-2.83, 7.17, 36.81], [-4.96, 7.15, 35.65], [-0.67, 7.1, 35.51], [-2.22, 9.0, 35.3], [-4.38, 9.0, 34.32], [-0.71, 7.15, 33.13], [-2.31, 8.96, 32.95], [-3.99, 7.18, 32.76], [-11.86, 8.94, 32.07], [-0.31, 9.0, 43.45], [-7.78, 8.99, 43.04], [-9.22, 10.84, 43.09], [-11.49, 10.85, 42.01], [-7.66, 9.01, 40.79], [-9.31, 10.86, 40.68], [-10.98, 9.0, 40.56], [-7.16, 10.86, 39.32], [-9.35, 10.85, 38.29], [-10.98, 9.0, 38.1], [-6.61, 9.01, 37.9], [-8.8, 9.05, 36.87], [-11.14, 9.06, 35.76], [-6.7, 8.9, 35.42], [-8.36, 10.83, 35.33], [-10.51, 10.75, 34.22], [-6.73, 8.86, 32.93], [-8.36, 10.91, 32.99], [-9.67, 9.04, 32.53], [-5.91, 10.84, 33.58]], "relaxed_positions_A": [[-3.99, 10.73, 6.95], [-3.99, 2.08, 8.19], [-6.0, 8.04, 8.55], [-5.99, 0.02, 9.07], [-5.99, 4.7, 10.19], [-4.0, 7.69, 10.31], [-5.99, 2.13, 10.99], [-3.99, 10.26, 11.11], [-4.0, 5.55, 12.22], [-4.0, 2.52, 12.74], [-5.99, 7.61, 13.07], [-5.99, 5.22, 14.4], [-5.99, 10.76, 15.0], [-5.99, 2.07, 16.33], [-7.99, 8.07, 16.66], [-4.0, 0.01, 17.18], [-7.99, 4.7, 18.31], [-5.99, 7.66, 18.41], [-7.99, 2.12, 19.11], [-5.99, 10.24, 19.21], [-5.99, 5.55, 20.35], [-5.99, 2.52, 20.87], [-4.0, 7.61, 21.2], [-4.0, 5.22, 22.53], [-4.0, 10.76, 23.12], [-4.0, 2.07, 24.46], [-5.99, 8.07, 24.79], [-5.99, 11.09, 25.29], [-6.03, 4.73, 26.41], [-3.99, 7.72, 26.51], [-5.97, 2.15, 27.16], [-3.99, 10.27, 27.32], [-4.0, 5.58, 28.36], [-3.99, 2.46, 28.96], [-5.99, 7.75, 29.27], [-5.88, 4.91, 30.43], [-11.98, 10.73, 6.95], [-11.98, 2.08, 8.19], [-2.0, 8.04, 8.55], [-2.0, 0.02, 9.07], [-2.0, 4.7, 10.19], [-0.0, 7.69, 10.31], [-2.0, 2.13, 10.99], [-11.98, 10.26, 11.11], [0.0, 5.55, 12.22], [0.0, 2.52, 12.74], [-2.0, 7.61, 13.07], [-2.0, 5.22, 14.4], [-2.0, 10.76, 15.0], [-2.0, 2.07, 16.33], [-4.0, 8.07, 16.66], [0.0, 0.01, 17.18], [-4.0, 4.7, 18.31], [-2.0, 7.66, 18.41], [-4.0, 2.12, 19.11], [-2.0, 10.24, 19.21], [-2.0, 5.55, 20.35], [-2.0, 2.52, 20.87], [0.0, 7.61, 21.2], [0.0, 5.22, 22.53], [0.0, 10.76, 23.12], [0.0, 2.07, 24.46], [-2.0, 8.07, 24.79], [-1.99, 11.09, 25.29], [-1.88, 4.67, 26.51], [-11.94, 7.66, 26.59], [-1.99, 2.07, 27.25], [-0.02, 10.23, 27.33], [-11.85, 5.53, 28.59], [-0.05, 2.37, 29.15], [-1.97, 7.66, 29.25], [-2.06, 5.21, 30.55], [-7.98, 10.73, 6.95], [-7.99, 2.08, 8.19], [-9.99, 8.04, 8.55], [-9.99, 0.02, 9.07], [-9.99, 4.7, 10.19], [-7.99, 7.69, 10.31], [-9.99, 2.13, 10.99], [-7.99, 10.26, 11.11], [-7.99, 5.55, 12.22], [-7.99, 2.52, 12.74], [-9.99, 7.61, 13.07], [-9.99, 5.22, 14.4], [-9.99, 10.76, 15.0], [-9.99, 2.07, 16.33], [-11.99, 8.07, 16.66], [-7.99, 0.01, 17.18], [-11.99, 4.7, 18.31], [-9.99, 7.66, 18.41], [-11.99, 2.12, 19.11], [-9.99, 10.24, 19.21], [-9.99, 5.55, 20.35], [-9.99, 2.52, 20.87], [-7.99, 7.61, 21.2], [-7.99, 5.22, 22.53], [-7.99, 10.76, 23.12], [-7.99, 2.07, 24.46], [-9.99, 8.07, 24.79], [-10.0, 11.08, 25.31], [-9.97, 4.63, 26.54], [-8.03, 7.71, 26.58], [-9.99, 2.04, 27.31], [-7.99, 10.27, 27.31], [-8.0, 5.6, 28.55], [-7.93, 2.37, 29.0], [-10.01, 7.66, 29.22], [-9.75, 4.45, 30.63], [-6.34, 3.45, 43.53], [-1.83, 3.45, 43.12], [-3.27, 5.3, 43.18], [-5.54, 5.3, 42.09], [-1.7, 3.46, 40.87], [-3.35, 5.31, 40.77], [-5.03, 3.46, 40.64], [-1.2, 5.31, 39.41], [-3.4, 5.31, 38.38], [-5.02, 3.46, 38.18], [-0.66, 3.46, 37.98], [-2.86, 3.47, 36.91], [-5.12, 3.46, 35.79], [-0.71, 3.38, 35.55], [-2.36, 5.29, 35.41], [-4.51, 5.21, 34.25], [-0.59, 3.38, 33.16], [-2.29, 5.39, 33.07], [-3.59, 3.39, 32.72], [-11.91, 5.29, 31.91], [-0.35, 5.3, 43.53], [-7.82, 5.3, 43.12], [-9.26, 7.14, 43.18], [-11.53, 7.15, 42.09], [-7.69, 5.31, 40.87], [-9.34, 7.16, 40.77], [-11.02, 5.3, 40.64], [-7.2, 7.16, 39.41], [-9.39, 7.15, 38.38], [-11.02, 5.31, 38.18], [-6.65, 5.31, 37.98], [-8.89, 5.25, 36.86], [-11.11, 5.28, 35.81], [-6.69, 5.44, 35.65], [-8.41, 7.2, 35.52], [-10.5, 7.51, 34.23], [-6.75, 5.39, 33.31], [-8.27, 7.15, 33.23], [-9.95, 5.45, 33.15], [-6.05, 7.04, 31.73], [-6.34, 10.84, 43.53], [-1.83, 10.84, 43.12], [-3.27, 1.6, 43.18], [-5.54, 1.61, 42.09], [-1.7, 10.85, 40.87], [-3.35, 1.61, 40.77], [-5.03, 10.85, 40.64], [-1.2, 1.61, 39.41], [-3.4, 1.61, 38.38], [-5.02, 10.85, 38.18], [-0.66, 10.85, 37.98], [-2.84, 10.8, 36.88], [-5.03, 10.85, 35.78], [-0.71, 10.97, 35.51], [-2.45, 1.61, 35.48], [-4.52, 1.79, 34.24], [-0.7, 10.9, 33.01], [-2.22, 1.55, 33.19], [-3.72, 10.84, 32.63], [-0.0, 1.64, 31.76], [-0.35, 1.6, 43.53], [-7.82, 1.6, 43.12], [-9.26, 3.45, 43.18], [-11.53, 3.46, 42.09], [-7.69, 1.61, 40.87], [-9.34, 3.46, 40.77], [-11.02, 1.61, 40.64], [-7.2, 3.46, 39.41], [-9.39, 3.46, 38.38], [-11.02, 1.61, 38.18], [-6.65, 1.61, 37.98], [-8.84, 1.64, 36.89], [-11.01, 1.58, 35.73], [-6.7, 1.5, 35.52], [-8.17, 3.44, 35.38], [-10.41, 3.44, 34.41], [-6.81, 1.64, 32.96], [-8.34, 3.53, 33.04], [-9.92, 1.61, 32.79], [-5.78, 3.51, 32.43], [-6.34, 7.15, 43.53], [-1.83, 7.14, 43.12], [-3.27, 8.99, 43.18], [-5.54, 9.0, 42.09], [-1.7, 7.16, 40.87], [-3.35, 9.01, 40.77], [-5.03, 7.15, 40.64], [-1.2, 9.01, 39.41], [-3.4, 9.0, 38.38], [-5.02, 7.16, 38.18], [-0.66, 7.16, 37.98], [-2.85, 7.17, 36.88], [-5.01, 7.16, 35.72], [-0.66, 7.09, 35.57], [-2.18, 9.0, 35.37], [-4.34, 8.98, 34.4], [-0.68, 7.16, 33.17], [-2.26, 8.97, 33.04], [-3.96, 7.21, 32.84], [-11.76, 9.01, 32.31], [-0.35, 9.0, 43.53], [-7.82, 8.99, 43.12], [-9.26, 10.84, 43.18], [-11.53, 10.85, 42.09], [-7.69, 9.0, 40.87], [-9.34, 10.85, 40.77], [-11.02, 9.0, 40.64], [-7.2, 10.85, 39.41], [-9.39, 10.85, 38.38], [-11.02, 9.0, 38.18], [-6.65, 9.01, 37.98], [-8.82, 9.02, 36.95], [-11.14, 9.07, 35.83], [-6.71, 8.95, 35.46], [-8.41, 10.83, 35.44], [-10.51, 10.74, 34.23], [-6.74, 8.89, 32.95], [-8.28, 10.95, 33.14], [-9.55, 9.06, 32.55], [-5.81, 10.81, 33.6]], "largest_force_eV_per_A": 0.064}, "notes_on_the_results": {"warnings": ["The Fermi level has reached r²SCAN's own valence band, whose carriers hold it back, so the barriers are less sure. The edges are read just behind the relaxed atoms.", "The joined cell has rearranged, moving an atom of Ni in NiAs by 1.9 Å, and another search could end elsewhere.", "Alone, the slab of NiAs has rearranged, moving an atom of Ni by 2.1 Å. Its bare levels are that slab's, and the work is measured against it.", "The pairs of endings don't all have the same shares of the elements at their interfaces. Between those that differ, the true order depends on the elements' chemical potentials, which the ranking leaves out.", "The comparison with measurements had no search of the whole zone, and took every spin–orbit shift from r²SCAN, so it doesn't test how the edges of ZrGeTe₄ are found here."], "why_null": "Values of bare_work_function_eV, work_of_separation_J_per_m2, interface_dipole_eV and other_endings that aren't known to be sound are left out."}, "run_times": ["structure search with the learned potential PET-MAD and D3 (228 atoms): 512 s on 16 vCPUs (AMD EPYC).", "r²SCAN+rVV10 potentials and edges of a bulk crystal in our DFT code (12 atoms): 12 s on 16 vCPUs (AMD EPYC).", "HSE06 band edges of a bulk crystal in our DFT code (12 atoms): 29 s on 16 vCPUs (AMD EPYC).", "r²SCAN+rVV10 relaxation of a slab in our DFT code, 5 runs (108 to 228 atoms): 259 to 2,112 s each on 16 vCPUs (AMD EPYC, Intel Xeon).", "r²SCAN+rVV10 single point of a slab in our DFT code, 2 runs (228 atoms): 842 to 1,039 s each on 60 vCPUs (AMD EPYC, Intel Xeon).", "r²SCAN+rVV10 single point of a slab in our DFT code, 3 runs (108 to 120 atoms): 283 to 385 s each on 16 vCPUs (AMD EPYC, Intel Xeon).", "HSE06 band edges of ZrGeTe₄, at listed points and over the zone, in our DFT code (12 atoms): 24 s on 16 vCPUs (Intel Xeon).", "HSE06 band edges of ZrGeTe₄ over the zone, without and with spin–orbit coupling, each started from r²SCAN, in our DFT code (12 atoms): 231 s on 16 vCPUs (Intel Xeon)."]}